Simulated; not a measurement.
{"formula": "Ba10TiRu4O20", "space_group": "Fmm2", "property": "phonon spectrum", "method": {"name": "harmonic phonons by finite displacements in r²SCAN", "program": "The DFT code for the forces and phonopy 4.13 for the dynamical matrices, with our own scripts for the force constants, their interpolation and the sums", "known_error": "In our tests on crystals that r²SCAN makes magnetic metals, the highest optical frequency at Γ, without any longitudinal shift, was typically 4% from the measured one and at worst 19% (12 crystals), but it gave a stable ferromagnet (hcp Co) a large imaginary mode in two programs. Those tests had phonopy's usual interpolation, and not this one, which hasn't been tested against measurement. It's least sure for the softest sound waves, which it can make too stiff or too soft, and so for the displacements, above all in layers, chains or molecules."}, "notes": ["The force constants are from frozen waves at 5 distinct wavevectors, on a superlattice that is at least 8 Å across. The softest waves were calculated again with more k-points.", "The electrons are smeared by 0.15 eV, which weakens any anomaly that comes from the Fermi surface.", "On a superlattice under 10 Å across the displacements may be off by 5% or more, since it has few of the long waves on which they rest.", "The sums over the modes are given whether or not the crystal survives to each temperature, and leave out anharmonicity, thermal expansion, the electrons' part and the spins' part.", "But for a few atoms, the crystal's cell is nearly 5 copies of a smaller one.", "The smaller cell's bands and phonon branches are folded into this one's zone, so a gap may be direct, or a state or mode lie at Γ, only by that folding.", "The k-points can move a metal's low modes far: in our tests a denser mesh raised one by half in one metal, and made a large imaginary one real in another.", "The spectrum is that of this magnetic state, and weak moments that the real metal lacks could hide an instability.", "An instability that the Fermi surface causes between the calculated wavevectors could be missed, as could a weak one to a uniform strain.", "The Debye temperature is that of a Debye spectrum with the same mean frequency, and can lie far from the usual one, which rests on the sound waves.", "Wavevectors q are in the reciprocal axes of the conventional cell.", "The remaining notes are on the crystal's structure and ground state.", "Without a U, r²SCAN can turn an insulating oxide or halide with moments into a metal.", "r²SCAN can give a metal moments that are too large, or that the real one lacks, and can choose the wrong order."], "caution": "Some of these results are doubtful; see the notes after them.", "values": {"has_imaginary_modes": false, "highest_frequency_cm-1": 742, "optical_frequencies_at_gamma_cm-1": [24, 24, 25, 25, 44, 44, 45, 45, 50, 52, 82, 82, 84, 84, 91, 91, 92, 92, 93, 93, 97, 97, 126, 131, 132, 136, 136, 136, 137, 137, 137, 137, 137, 140, 142, 145, 159, 161, 163, 165, 171, 173, 186, 197, 239, 239, 239, 239, 241, 241, 242, 242, 264, 268, 268, 269, 269, 270, 272, 272, 272, 273, 276, 278, 297, 297, 297, 298, 302, 302, 302, 302, 302, 302, 302, 302, 332, 333, 350, 352, 363, 368, 375, 381, 397, 446, 477, 482, 487, 487, 487, 487, 487, 487, 487, 487, 492, 513, 519, 533, 558, 563], "frequencies_at_zone_boundary_cm-1": {"q = (0, 1, 0)": [12, 12, 13, 13, 26, 27, 36, 36, 36, 36, 48, 48, 73, 74, 80, 80, 87, 87, 89, 89, 95, 95, 97, 97, 100, 126, 131, 136, 136, 136, 136, 137, 137, 137, 137, 137, 140, 146, 147, 159, 161, 162, 166, 171, 173, 186, 197, 239, 239, 239, 239, 241, 241, 242, 242, 264, 269, 269, 270, 272, 272, 272, 273, 274, 275, 276, 278, 299, 299, 300, 300, 303, 303, 303, 303, 303, 303, 304, 304, 332, 342, 344, 361, 366, 368, 372, 388, 394, 447, 477, 482, 489, 490, 490, 490, 490, 490, 490, 490, 500, 508, 529, 529, 558, 564], "q = (1/2, 1/2, 1/2)": [81, 81, 82, 82, 84, 87, 87, 87, 87, 90, 90, 92, 92, 94, 96, 98, 100, 102, 103, 104, 109, 116, 116, 117, 118, 130, 130, 131, 131, 145, 159, 159, 159, 159, 166, 171, 171, 172, 172, 187, 187, 187, 187, 201, 203, 217, 237, 237, 238, 238, 265, 265, 266, 266, 269, 269, 270, 270, 273, 293, 293, 293, 293, 298, 299, 319, 319, 319, 319, 326, 326, 326, 326, 342, 342, 352, 353, 358, 359, 365, 368, 371, 396, 400, 402, 418, 420, 426, 428, 437, 440, 446, 447, 448, 468, 482, 482, 483, 483, 518, 558, 558, 558, 558, 694], "q = (0, 0, 1)": [100, 101, 103, 104, 105, 106, 106, 107, 108, 108, 109, 109, 110, 110, 112, 120, 121, 121, 122, 122, 122, 122, 122, 123, 123, 124, 125, 126, 126, 128, 128, 128, 130, 130, 160, 161, 164, 167, 172, 175, 180, 182, 190, 190, 193, 219, 219, 219, 219, 232, 234, 235, 236, 236, 239, 240, 241, 241, 245, 292, 320, 320, 320, 320, 321, 321, 321, 321, 334, 334, 335, 335, 337, 337, 338, 338, 340, 348, 358, 358, 361, 375, 378, 408, 410, 410, 420, 420, 424, 425, 425, 429, 429, 444, 466, 515, 571, 571, 572, 572, 593, 593, 594, 594, 742], "q = (1, 0, 0)": [100, 101, 103, 104, 105, 106, 106, 107, 108, 108, 109, 109, 110, 110, 112, 120, 121, 121, 122, 122, 122, 122, 122, 123, 123, 124, 125, 125, 126, 128, 128, 128, 130, 130, 160, 161, 164, 167, 172, 175, 180, 182, 190, 191, 193, 219, 219, 219, 219, 233, 233, 234, 236, 238, 239, 239, 241, 242, 245, 292, 320, 320, 320, 320, 321, 321, 321, 321, 334, 334, 335, 335, 337, 337, 338, 338, 340, 348, 358, 358, 361, 375, 378, 408, 410, 410, 420, 420, 424, 425, 425, 429, 429, 444, 466, 515, 571, 571, 572, 572, 593, 593, 594, 594, 742]}, "dispersion_cm-1": {"(ζ, 0, 0)": {"ζ = 0": [0, 0, 0, 24, 24, 25, 25, 44, 44, 45, 45, 50, 52, 82, 82, 84, 84, 91, 91, 91, 92, 93, 93, 97, 97, "…", 513, 519, 533, 558, 563], "ζ = 1/2*": [72, 77, 77, 78, 78, 80, 82, 84, 89, 91, 92, 93, 94, 95, 97, "…", 534, 535, 535, 535, 645], "ζ = 1": [100, 101, 103, 104, 105, 106, 106, 107, 108, 108, 109, 109, 110, 110, 112, "…", 571, 571, 572, 572, 593, 593, 594, 594, 742]}, "(0, ζ, 0)": {"ζ = 0": [0, 0, 0, 24, 24, 25, 25, 44, 44, 45, 45, 50, 52, 82, 82, 84, 84, 91, 91, 91, 92, 93, 93, 97, 97, "…", 513, 519, 533, 558, 563], "ζ = 1/2*": [6, 6, 14, 19, 19, 30, 30, 38, 41, 41, 47, 47, 63, 81, 81, 83, 85, 85, 90, 90, 94, 94, "…", 510, 524, 532, 558, 563], "ζ = 1": [12, 12, 13, 13, 26, 27, 36, 36, 36, 36, 48, 48, 73, 74, 80, 80, 87, 87, 89, 89, 95, 95, "…", 508, 529, 529, 558, 564]}, "(0, 0, ζ)": {"ζ = 0": [0, 0, 0, 24, 24, 25, 25, 44, 44, 45, 45, 50, 52, 82, 82, 84, 84, 91, 91, 91, 92, 93, 93, 97, 97, "…", 513, 519, 533, 558, 563], "ζ = 1/2*": [72, 76, 77, 78, 78, 80, 82, 84, 89, 91, 91, 93, 93, 95, 96, "…", 534, 535, 535, 536, 650], "ζ = 1": [100, 101, 103, 104, 105, 106, 106, 107, 108, 108, 109, 109, 110, 110, 112, 120, "…", 572, 572, 593, 593, 594, 594, 742]}}, "density_of_states": {"bin_width_cm-1": 40, "percent_of_modes": [0, 4, 18, 8, 11, 8, 8, 7, 13, 4, 5, 3, 5, 3, 2, 0, 0, 0, 0]}, "mean_frequency_cm-1": 262, "mean_frequency_by_element_cm-1": {"Ba": 110, "Ti": 292, "Ru": 236, "O": 342}, "debye_temperature_of_the_mean_frequency_K": 502, "widest_gap_cm-1": 0, "zero_point_energy_meV_per_atom": 48.7, "vibrational_free_energy_meV_per_atom": {"50 K": 48, "100 K": 46, "200 K": 33, "298 K": 11, "600 K": -96, "1000 K": -296}, "vibrational_entropy_J_per_K_mol_atoms": {"50 K": 2.1, "100 K": 7.3, "200 K": 17.5, "298 K": 25.4, "600 K": 41.4, "1000 K": 53.8}, "isochoric_heat_capacity_J_per_K_mol_atoms": {"50 K": 4.6, "100 K": 10.9, "200 K": 18.3, "298 K": 21.4, "600 K": 23.9, "1000 K": 24.6}, "isochoric_specific_heat_at_298_K_J_per_g_K": 0.348, "mean_on_site_force_constant_N_per_m": {"Ba": 109, "Ti": 282, "Ru": 391, "O": 124}, "rms_displacement_along_one_axis_at_298_K_Å": {"Ba": 0.078, "Ti": 0.07, "Ru": 0.056, "O": 0.088}, "rms_displacement_along_one_axis_at_0_K_Å": {"Ba": 0.035, "Ti": 0.039, "Ru": 0.03, "O": 0.06}, "rms_displacement_by_axis_at_298_K_Å": {"Ba": {"a": 0.08, "b": 0.073, "c": 0.08}, "Ti": {"a": 0.07, "b": 0.072, "c": 0.067}, "Ru": {"a": 0.053, "b": 0.061, "c": 0.053}, "O": {"a": 0.088, "b": 0.09, "c": 0.088}}}, "structure": {"cell": {"a": 5.665, "b": 66.836, "c": 5.667}, "sites": [["Ba", "8c", 0, 0.0289, 0.0019], ["Ba", "8c", 0, 0.0709, 0.4999], ["Ba", "8c", 0, 0.129, 0.5], ["Ba", "8c", 0, 0.171, 1], ["Ba", "8c", 0, 0.229, 1], ["Ti", "4a", 0, 0, 0.5107], ["Ru", "8c", 0, 0.1, 1], ["Ru", "8c", 0, 0.2, 0.5], ["O", "8c", 0, 0.0296, 0.4933], ["O", "8c", 0, 0.0694, 1], ["O", "8c", 0, 0.1306, 1], ["O", "8c", 0, 0.1694, 0.5], ["O", "8c", 0, 0.2306, 0.5], ["O", "8d", 0.247, 0, 0.7425], ["O", "16e", 0.25, 0.0999, 0.25], ["O", "16e", 0.25, 0.2, 0.25]], "relaxed_in": "r²SCAN", "starting_structure": "a guess, made by putting other elements into another crystal's structure, and relaxing or resizing it with learned potentials"}, "ground_state": {"method": "r²SCAN", "program": "dft", "energy_above_hull_meV_per_atom": 3, "magnetic_order": "ferromagnetic", "kind_of_order_is_decided_in_this_method": false}, "notes_on_the_results": {"notes": ["Those differ slightly, which adds to the error of any difference between the runs, and can by itself fail a check.", "For the interpolation, each force constant is shared among its pair's periodic images, with weights that fall as the seventh power of their distance, and the shares are then adjusted to meet Born and Huang's conditions of rotational invariance and zero stress. That leaves the modes at the superlattice's own wavevectors as they were calculated.", "The zone's boundary is listed only where a wave doubles the cell. The softest mode there has 62% of its kinetic energy on Ba, 23% on Ru and 15% on O, and moves the atoms mostly along a.", "The spectrum has no gap wider than 6 cm⁻¹.", "It's calculated as a metal, without LO–TO splitting, so if the real crystal has a gap, the top of each band of modes may be too low.", "The forces are those of its calculated ferromagnetic order at 0 K.", "The dispersion's lines are in the reciprocal axes of the conventional cell, and run from Γ up to the wave that doubles the primitive cell. A point with * is interpolated, which is least sure for the lowest branches, and can make a real mode imaginary, or an imaginary one real. On a superlattice under 10 Å across, a low mode with * can be off by half or more, as one was in our test of HfVGe. Only the lowest and the highest modes are listed, and … stands for the rest.", "The remaining notes are on the crystal's structure and ground state.", "The magnetic order is undecided, since the lowest states are too close to rank with confidence.", "The ground state leaves out spin–orbit coupling, which is strong on Ru, and can change or remove the moments, and with them the order and any gap."]}, "run_times": {"this_property": ["r²SCAN single point, 270 runs (spin-polarised): from 2.1 min (35 atoms, 200 k-points) to 16 min (70 atoms, 100 k-points) on 16 vCPUs, summing to 35 h.", "r²SCAN single point, 33 runs (70 atoms, 180 k-points, spin-polarised): 6.8 to 17 min each on 32 vCPUs (Intel Xeon), summing to 6.0 h.", "r²SCAN single point, 5 runs (70 atoms, 100 k-points, spin-polarised): 89 min to 2.5 h each on 16 vCPUs (Intel Xeon), summing to 9.4 h.", "phonopy, phonon spectrum and thermal properties from given force constants (35 atoms): 3 s on 4 vCPUs (AMD EPYC).", "phonopy, phonon spectrum and thermal properties from given force constants (35 atoms): 35 s on 1 vCPU (Intel Xeon).", "phonopy, phonon density of states from given force constants (35 atoms): 6 s on 1 vCPU (Intel Xeon).", "phonopy, phonon dispersion from given force constants (35 atoms): 1 s on 1 vCPU (Intel Xeon).", "Together these used 895 vCPU-hours."]}}